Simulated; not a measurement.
{"formula": "Sc6Ge5", "space_group": "Ibam", "property": "Bader charges", "method": {"name": "r²SCAN, with Bader's analysis of the density", "program": "our DFT code", "known_error": "In our tests on over 100 crystals, our DFT code's and VASP's mean charges of an element differed by 0.01 e in the median, and by about 0.3 e at most, in perchlorates, where our DFT code's match a calculation with all the electrons."}, "notes": ["Sites are numbered by element in the order of the structure's list, and are given only where an element's atoms differ by 0.05 e or more.", "A Bader charge is not an oxidation state: in a salt it's usually smaller, and in an alloy it also counts how the atoms share the space.", "Our own script averages the atoms' charges, and gives any maximum of the density on a bond between two like atoms of a non-metal or metalloid to those atoms.", "Electrons between the atoms, as in an electride, count as an atom's unless the density has a maximum there."], "structure": {"cell": {"a": 8.247, "b": 17.974, "c": 5.853}, "sites": [["Sc", "8g", 0, 0.3037, 0.25], ["Sc", "8j", 0.1164, 0.139, 0], ["Sc", "8j", 0.2318, 0.4434, 0], ["Ge", "4a", 0, 0, 0.25], ["Ge", "8j", 0.0949, 0.5777, 0], ["Ge", "8j", 0.1939, 0.7959, 0]], "relaxed_in": "r²SCAN", "starting_structure": "a guess, made by putting other elements into another crystal's structure, and relaxing or resizing it with learned potentials"}, "values": {"mean_charges_e": {"Sc": 1.5, "Ge": -1.8}, "charges_of_unlike_sites_e": {"Sc1": 1.45, "Sc2": 1.52, "Sc3": 1.53, "Ge1": -1.63, "Ge2": -1.65, "Ge3": -2.03}, "mean_basin_volumes_Å3": {"Sc": 11.8, "Ge": 29.2}}, "ground_state": {"method": "r²SCAN", "program": "our DFT code", "energy_above_hull_meV_per_atom": 34, "magnetic_order": "none"}, "run_times": {"this_property": ["Our DFT code, r²SCAN single point with Bader charges (22 atoms, 192 k-points): 22 s on 16 vCPUs (AMD EPYC)."]}}